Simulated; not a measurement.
{"formula": "Sr8RhSi2O14", "space_group": "C2", "property": "a calculation that gave no result", "of": {"calculation": "a switching path"}, "method": {"name": "a switching path, for the crystal as relaxed in r²SCAN", "program": "The DFT code for the ground state"}, "notes": ["The remaining notes are on the crystal's structure and ground state.", "r²SCAN can choose the wrong magnetic order, or give one to a crystal that really has none."], "caution": "The crystal's structure or ground state is in some doubt; see the notes after the results.", "structure": {"cell": {"a": 18.877, "b": 5.698, "c": 7.205, "beta": 110.23}, "sites": [["Sr", "4c", 0.0236, 0, 0.7987], ["Sr", "4c", 0.0908, 0.4817, 0.4563], ["Sr", "4c", 0.1654, 0.4992, 0.9897], ["Sr", "4c", 0.1849, 0.9949, 0.2896], ["Rh", "2a", 0, 0.501, 0], ["Si", "4c", 0.1737, 0.9726, 0.7063], ["O", "4c", 0.0386, 0.5042, 0.7549], ["O", "4c", 0.0775, 0.2596, 0.1345], ["O", "4c", 0.0773, 0.7383, 0.1336], ["O", "4c", 0.0908, 0.0212, 0.5383], ["O", "4c", 0.1742, 0.0292, 0.9283], ["O", "4c", 0.1965, 0.697, 0.6997], ["O", "4c", 0.2364, 0.1366, 0.6587]], "relaxed_in": "r²SCAN", "starting_structure": "a guess, made by putting other elements into another crystal's structure, and relaxing or resizing it with learned potentials"}, "ground_state": {"method": "r²SCAN", "program": "dft", "energy_above_hull_meV_per_atom": 1, "magnetic_order": "antiferromagnetic"}, "notes_on_the_results": {"notes": ["The polarisation would be the change from a reference, a non-polar structure halfway to the reversed crystal, and each one that DFT was given couldn't be relaxed, or changed too far as it relaxed.", "The remaining notes are on the crystal's structure and ground state.", "Without a U, the gap in r²SCAN of a compound with moments on an open d shell can be several times too narrow.", "The ground state leaves out spin–orbit coupling, which is strong on Rh, and can change or remove the moments, and with them the order and any gap."]}, "run_times": {"this_calculation": ["r²SCAN relaxation (50 atoms, 36 k-points, spin-polarised, 11 steps): 1.7 min on 16 vCPUs (AMD EPYC).", "r²SCAN single point (50 atoms, 64 k-points, spin-polarised): 1.7 min on 16 vCPUs (AMD EPYC).", "Together these used 53 vCPU-minutes."]}}